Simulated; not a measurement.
{"property": "wetting of a surface by a metal: the energies of its first pseudomorphic layers", "metal": "Al", "substrate": "Pt(100)", "series": ["Whole layers on Pt(100), by the metal", "Whole layers of Al, by the substrate"], "slab": "The slab was cut from the bulk crystal, and its lowest 2 atoms are held. Its cell has 9 atoms.", "method": "Plane-wave PAW DFT, with a dipole correction, a 17×17 k-mesh and 0.15 eV of Gaussian smearing, from which the energies are extrapolated to none. r²SCAN+rVV10 (cutoff 570 eV) chose the structures. PBEsol (420 eV), rev-vdW-DF2 (420 eV) and RPBE (420 eV) relaxed those again wherever they give a value, with no wider search. Each of these has its own lattice constant. In the DFT code each final energy had a search for lower electronic states with collinear spins, which doesn't try every magnetic order. There is no spin–orbit, zero-point or thermal term, and no vibrations were calculated. The free atom is in each method's lowest state, which needn't be the real atom's.", "search": "Each layer has one atom in the face's smallest cell. It was relaxed from each deep hollow of the best stack so far. Each method then relaxed the best again from a shifted start with no symmetry, while the other places may be saddles. The buried layer began as the first, with its atom and the substrate's top one swapped. The face's smallest cell allows nothing with a longer period, such as a slightly denser or looser layer, a dislocation, a ripple, or an alloy or antiferromagnetic order within a layer, any of which could lie lower. The clean face is unreconstructed too, which favours wetting where the real one reconstructs.", "definitions": "A layer's energy is the best stack's with it less the best without it, for each atom, over the unstrained bulk metal. If the first is negative, a whole layer is lower than large islands on this bare surface, so the metal wets it in equilibrium. If it's positive, this pseudomorphic layer alone doesn't wet.", "known_errors": "This method missed our own mark against measurements. In r²SCAN+rVV10 the first layer's sign gave the observed growth in 29 of 35 pairs, and wrongly said 'wets' in 1 and 'does not wet' in 5, while guessing that metals alone are wetted gets 29. Most of the latter misses are cobalt's. Real growth needn't be in equilibrium, and no nitride or carbide was among those pairs. On twelve of their own faces, metals' layers, which should be zero, were within 0.04 eV of it (about 1% of their cohesive energies). The smallest cell can hold a layer that isn't stable. Growing a stack layer by layer can miss a lower one. ", "layers'_energies_over_the_bulk_metal_eV": {"layer 1": {"r²SCAN+rVV10": -1.48, "PBEsol": -1.41, "rev-vdW-DF2": -1.4, "RPBE": -1.23}, "layer 2": {"r²SCAN+rVV10": -0.3, "PBEsol": -0.28, "rev-vdW-DF2": -0.29, "RPBE": -0.28}, "layer 3": {"r²SCAN+rVV10": -0.01, "PBEsol": -0.02, "rev-vdW-DF2": -0.01, "RPBE": -0.01}}, "agreement_on_the_sign": {"layer 1": "all 4 methods agree", "layer 2": "all 4 methods agree", "layer 3": "too close to tell, as a value is within 0.04 eV of zero"}, "first_layer's_change_of_the_surface_energy_J_per_m2": {"r²SCAN+rVV10": -3.07, "PBEsol": -2.94, "rev-vdW-DF2": -2.87, "RPBE": -2.48}, "first_layer's_binding_against_free_atoms_eV": {"r²SCAN+rVV10": 5.22, "PBEsol": 5.22, "rev-vdW-DF2": 4.75, "RPBE": 4.39}, "first_layer_buried_under_the_substrate's_top_layer_over_lying_on_it_eV": {"r²SCAN+rVV10": -1.44, "PBEsol": -1.36, "rev-vdW-DF2": -1.36, "RPBE": -1.49}, "free_atom's_unpaired_electrons": {"r²SCAN+rVV10": 1.0, "PBEsol": 1.0, "rev-vdW-DF2": 1.0, "RPBE": 1.0}, "bulk_metal_cohesive_energy_eV": {"r²SCAN+rVV10": 3.74, "PBEsol": 3.81, "rev-vdW-DF2": 3.35, "RPBE": 3.16}, "in_r²SCAN+rVV10": {"surface_cell_ang": [[2.776, 0.0], [0.0, 2.776]], "bulk_metal": "fcc, with a = 3.990 Å", "principal_strains_of_the_layers_percent": {"against its own fcc (100)": [-1.6, -1.6]}, "clean_slab": {"work_function_eV": 5.81}, "with 1 layer": {"neighbours_beneath_from_the_first_layer_up": ["4 Pt at 2.57 Å, and straight above Pt at a depth of 3.77 Å"], "bader_charges_from_the_first_layer_up_e": [1.43], "Hirshfeld_moments_from_the_first_layer_up_muB": [0.01], "work_function_eV": 4.91, "atoms_ang": ["Pt 0.000 0.000 2.000", "Pt 1.388 1.388 3.963", "Pt -0.001 -0.001 5.913", "Pt 1.385 1.385 7.877", "Pt -0.005 -0.005 9.842", "Pt 1.382 1.382 11.802", "Pt -0.006 -0.006 13.760", "Pt 1.381 1.381 15.730", "Pt -0.008 -0.008 17.830", "Al 1.381 1.381 19.496"]}, "with 2 layers": {"neighbours_beneath_from_the_first_layer_up": ["4 Pt at 2.57 Å, and straight above Pt at a depth of 3.75 Å", "4 Al at 2.86 Å, and straight above Pt at a depth of 3.73 Å"], "bader_charges_from_the_first_layer_up_e": [1.43, -0.07], "Hirshfeld_moments_from_the_first_layer_up_muB": [0.0, 0.0], "work_function_eV": 4.68, "atoms_ang": ["Pt 0.000 0.000 2.000", "Pt 1.388 1.388 3.963", "Pt 0.000 0.000 5.915", "Pt 1.388 1.388 7.879", "Pt 0.000 0.000 9.846", "Pt 1.388 1.388 11.806", "Pt 0.000 0.000 13.766", "Pt 1.388 1.388 15.738", "Pt 0.000 0.000 17.834", "Al 1.388 1.388 19.490", "Al 2.776 2.776 21.567"]}, "with 3 layers": {"neighbours_beneath_from_the_first_layer_up": ["4 Pt at 2.56 Å, and straight above Pt at a depth of 3.75 Å", "4 Al at 2.88 Å, and straight above Pt at a depth of 3.76 Å", "4 Al at 2.88 Å, and straight above Al at a depth of 4.21 Å"], "bader_charges_from_the_first_layer_up_e": [1.45, -0.07, 0.0], "Hirshfeld_moments_from_the_first_layer_up_muB": [0.0, 0.0, 0.0], "work_function_eV": 4.47, "atoms_ang": ["Pt 0.000 0.000 2.000", "Pt 1.388 1.388 3.963", "Pt 0.000 0.000 5.915", "Pt 1.388 1.388 7.880", "Pt 0.000 0.000 9.846", "Pt 1.388 1.388 11.807", "Pt 0.000 0.000 13.767", "Pt 1.388 1.388 15.741", "Pt 0.000 0.000 17.837", "Al 1.388 1.388 19.486", "Al 2.776 2.776 21.593", "Al 4.164 4.164 23.699"]}, "with the buried layer": {"top_atoms_ang": ["Pt -0.001 -0.001 13.770", "Pt 1.387 1.387 15.847", "Al -0.001 -0.001 17.579", "Pt 1.387 1.387 19.192"]}}, "run_times": ["r²SCAN+rVV10 relaxation of a bulk metal in the DFT code, 2 runs (1 atoms): 8 to 10 s each on 8 vCPUs (AMD EPYC).", "r²SCAN+rVV10 relaxation of a clean slab (9 atoms): 249 s on 16 vCPUs (AMD EPYC).", "r²SCAN+rVV10 relaxation of whole layers, with the search for lower states, in the DFT code, 4 runs (10 to 12 atoms): 453 to 748 s each on 8 vCPUs (AMD EPYC).", "r²SCAN+rVV10 relaxation of whole layers from a shifted start, with no symmetry, in the DFT code, 8 runs (10 to 12 atoms): 116 to 519 s each on 8 vCPUs (AMD EPYC).", "PBEsol relaxation of a bulk metal in the DFT code, 2 runs (1 atoms): 5 to 7 s each on 8 vCPUs (AMD EPYC).", "PBEsol relaxation of a clean slab (9 atoms): 7 s on 16 vCPUs (AMD EPYC).", "PBEsol relaxation of whole layers, with the search for lower states, in the DFT code, 4 runs (10 to 12 atoms): 65 to 124 s each on 8 vCPUs (AMD EPYC).", "PBEsol relaxation of whole layers from a shifted start, with no symmetry, in the DFT code, 4 runs (10 to 12 atoms): 34 to 66 s each on 8 vCPUs (AMD EPYC).", "rev-vdW-DF2 relaxation of a bulk metal in the DFT code, 2 runs (1 atoms): 6 to 9 s each on 8 vCPUs (AMD EPYC).", "rev-vdW-DF2 relaxation of a clean slab (9 atoms): 7 s on 16 vCPUs (AMD EPYC).", "rev-vdW-DF2 relaxation of whole layers, with the search for lower states, in the DFT code, 4 runs (10 to 12 atoms): 72 to 107 s each on 8 vCPUs (AMD EPYC).", "rev-vdW-DF2 relaxation of whole layers from a shifted start, with no symmetry, in the DFT code, 4 runs (10 to 12 atoms): 34 to 100 s each on 8 vCPUs (AMD EPYC).", "RPBE relaxation of a bulk metal in the DFT code, 2 runs (1 atoms): 6 to 8 s each on 8 vCPUs (AMD EPYC).", "RPBE relaxation of a clean slab (9 atoms): 8 s on 16 vCPUs (AMD EPYC).", "RPBE relaxation of whole layers, with the search for lower states, in the DFT code, 4 runs (10 to 12 atoms): 84 to 140 s each on 8 vCPUs (AMD EPYC).", "RPBE relaxation of whole layers from a shifted start, with no symmetry, in the DFT code, 4 runs (10 to 12 atoms): 39 to 71 s each on 8 vCPUs (AMD EPYC).", "r²SCAN+rVV10 single point of a clean slab, with the search for lower states, in the DFT code (9 atoms): 249 s on 16 vCPUs (AMD EPYC).", "r²SCAN+rVV10 states of a free atom in the DFT code (1 atoms): 332 s on 8 vCPUs (AMD EPYC).", "PBEsol single point of a clean slab, with the search for lower states, in the DFT code (9 atoms): 45 s on 16 vCPUs (AMD EPYC).", "PBEsol states of a free atom in the DFT code (1 atoms): 65 s on 8 vCPUs (AMD EPYC).", "rev-vdW-DF2 single point of a clean slab, with the search for lower states, in the DFT code (9 atoms): 49 s on 16 vCPUs (AMD EPYC).", "rev-vdW-DF2 states of a free atom in the DFT code (1 atoms): 147 s on 8 vCPUs (AMD EPYC).", "RPBE single point of a clean slab, with the search for lower states, in the DFT code (9 atoms): 49 s on 16 vCPUs (AMD EPYC).", "RPBE states of a free atom in the DFT code (1 atoms): 41 s on 8 vCPUs (AMD EPYC)."]}